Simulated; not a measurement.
{"formula": "GaCr3HfSe8", "space_group": "R3m", "property": "surface energy and band edges", "of": {"face": "(0 2 -2 1)", "terminations": ["half a plane of Se, with Ga at 0.44 Å and 2 Cr at 0.89 Å beneath it as cut", "Cr, with half a plane of Se at 0.71 Å and Hf at 1.55 Å beneath it as cut"]}, "method": {"name": "r²SCAN on a slab", "program": "dft"}, "notes": ["The cut isn't flat, but goes round some atoms.", "The cut breaks 6.5 Cr–Se (2.60 to 2.63 Å), 1.1 Ga–Se (2.44 Å) and 1.1 Hf–Se (2.80 Å) bonds per nm², for the two new faces together.", "The slab's two sides differ, so its energy and stress are their means, and any pair of numbers is in the order of the terminations.", "The slab is bare and stoichiometric. A learned potential (PET-OMat) chose its cut.", "The values leave out spin–orbit coupling.", "The remaining notes are on the crystal's structure and ground state.", "With spin–orbit coupling a gap in r²SCAN is usually too narrow, so it needn't be nearer the real one than the gap without.", "r²SCAN can choose the wrong magnetic order, or give one to a crystal that really has none."], "caution": "Some of these results are doubtful; see the notes after them.", "values": {"mean_surface_energy_J_per_m2": null, "ionisation_energy_eV": null, "electron_affinity_eV": null}, "structure": {"cell": {"a": 7.465, "c": 18.258}, "sites": [["Ga", "3a", 0, 0, 0], ["Cr", "9b", 0.1586, 0.8414, 0.4594], ["Hf", "3a", 0, 0, 0.6058], ["Se", "3a", 0, 0, 0.3826], ["Se", "3a", 0, 0, 0.8662], ["Se", "9b", 0.1557, 0.8443, 0.7123], ["Se", "9b", 0.1647, 0.8353, 0.2012]], "relaxed_in": "r²SCAN", "starting_structure": "a guess, made by putting other elements into another crystal's structure, and relaxing or resizing it with learned potentials", "slab": {"atoms": 78, "thickness_A": 19.1, "surface_cell": {"a": 7.46, "b": 12.91, "gamma": 73.2}}}, "ground_state": {"method": "r²SCAN", "program": "dft", "energy_above_hull_meV_per_atom": 8, "magnetic_order": "antiferromagnetic"}, "notes_on_the_results": {"notes": ["As cut, the slab has an electric field inside, from a polar cut or from charge that passes between its sides, and it wasn't relaxed. Another termination of this face needn't have one. Such a field tilts a slab's levels, and makes its energy depend on its thickness. So its figures are unreliable, and none is given as a value.", "The remaining notes are on the crystal's structure and ground state.", "The ground state's band edges weren't searched for again with spin–orbit coupling, so its gap with that may be too wide.", "Without a U, the gap in r²SCAN of a compound with moments on an open d shell can be several times too narrow."], "on_the_method": {"known_error": "None applies, since it gives no value."}}, "run_times": {"this_property": ["The learned potential PET-OMat, first guess at the structure, which DFT may not use (26 atoms): 16 s on 4 vCPUs (Intel Xeon).", "The learned potential PET-OMat, screening and relaxations of candidate slabs, 7 runs: from 14 s (at most 96 atoms) to 2.7 min (at most 124 atoms, 2 faces) on 16 vCPUs, summing to 10 min.", "r²SCAN single point, 19 runs (spin-polarised): from 30 s (26 atoms, 48 k-points) to 9.5 min (78 atoms, 40 k-points, cell with vacuum) on 16 vCPUs, summing to 55 min.", "r²SCAN single point, 2 runs (spin-polarised, cell with vacuum): 3.9 min (156 atoms, 6 k-points) and 14 min (78 atoms, 64 k-points) on 32 vCPUs.", "r²SCAN relaxation in a fixed cell, 2 runs (6 k-points, spin-polarised, cell with vacuum): 79 s (52 atoms, 4 steps) and 2.4 min (78 atoms, 6 steps) on 16 vCPUs.", "r²SCAN single point with band energies, 2 runs (spin-polarised): 13 s (26 atoms, 32 k-points, bands at 1 k-point) and 4.9 min (78 atoms, 8 k-points, bands at 14 k-points, cell with vacuum) on 16 vCPUs (AMD EPYC).", "r²SCAN single point with band energies (26 atoms, 16 k-points, bands at 1 k-point, spin-polarised): 19 s on 4 vCPUs (AMD EPYC).", "HSE06 single point with band energies, 2 runs (26 atoms, 16 k-points, bands at 2 k-points, spin-polarised): 96 s to 1.8 min each on 32 vCPUs.", "PBEsol+U single point, 6 runs (26 atoms, 4 k-points, spin-polarised): 15 to 27 s each on 4 vCPUs (AMD EPYC), summing to 2.0 min.", "PBEsol+U search for the lowest filling of the orbitals (26 atoms, 4 k-points, spin-polarised, light settings): 14 s on 4 vCPUs (AMD EPYC).", "HSE06 single point (52 atoms, 6 k-points, spin-polarised, cell with vacuum): 13 min on 16 vCPUs (AMD EPYC).", "r²SCAN single point, out of memory (156 atoms, 20 k-points, spin-polarised, cell with vacuum): 12 s on 16 vCPUs (AMD EPYC).", "Together these used 35 vCPU-hours.", "These runs were for 6 cuts of its faces together."]}}